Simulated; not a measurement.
{"property": "how strain changes a point defect's energies", "host": "wurtzite AlN", "formula": "AlN", "defect": "S on a site of N paired with a vacancy of N", "symbol": "S_N–v_N", "method": "Plane-wave PAW DFT, in a supercell of 300 sites with one k-point at Γ, Gaussian smearing of 0.01 eV and no symmetry, at 0 K and without vibrations, dispersion or spin–orbit coupling. Each charge starts from its own lowest site, structure and spin, which a search of many sites, rebonded shapes and random moves had found in r²SCAN and HSE06, without strain and with an older build. HSE06 relaxed the atoms to 0.005 eV/Å without strain, and to 0.01 at each strain of the series. DD-r²SCAN and r²SCAN each moved the atoms again, without strain. Each method has its own lattice and elastic constants, and its cutoff's middle is 510 eV in HSE06, 570 eV in DD-r²SCAN and 570 eV in r²SCAN. DD-r²SCAN is a dielectric-dependent global hybrid on r²SCAN, whose 23.6% of exact exchange is the inverse of r²SCAN's optical permittivity. G₀W₀ gives only the slope of the host's gap, on r²SCAN's orbitals and lattice and among 6×6×2 k-points, and warned that its gap or screening isn't converged. Each relaxed cell was searched for lower electronic states, with an open shell's net spin held. A strained one starts from the unstrained structure and magnetic order, so another form may come lower under strain. Dipoles come from the stress less the perfect supercell's, averaged over the defect's own symmetry. Charged formation energies have Kumagai and Oba's correction, with r²SCAN's static permittivity and its slope in the strain. Their dipoles take the band edge's own slope, in place of the program's estimated offset.", "known_error": "Against measurements, and as a share of their mean size, HSE06 missed the volumes of 12 dopants in Si, Ge, GaAs and diamond by 20% on average, the pressure shifts of 16 levels in Si, Ge, GaAs and InP by 19%, and the traceless dipoles of 6 defects in Si and diamond by 26%, with every clear sign right. Most of those levels' shifts are largely the band's own. No other host was checked, and so no oxide or nitride.", "definitions": "Strain and stress are positive in tension. The conventional cell's a lies along x and its b in the plane of x and y, and tensors are listed as xx, yy, zz, yz, xz and xy. The elastic dipole is minus the formation energy's slope in the strain, with the atoms' chemical potentials fixed. The relaxation volume is that energy's slope in the pressure, where 1 Å³ is 6.24 meV/GPa. It's the crystal's change of volume at a fixed number of sites. An atom's listed neighbours are only its nearest, and may leave out bonds that are over about a tenth longer. So these volumes and the series leave out the new site that a vacancy's atom may take elsewhere, which its formation volume and enthalpy would include. A charged defect's values depend on where its electrons go, and have the Fermi level tied to the valence band's top unless they name the conduction band. Where a strain splits either edge, dipoles and slopes take its mean, while the series takes the highest valence state and the lowest conduction one. Under biaxial strain the crystal is a film on the named plane with a free face, and under uniaxial stress a bar along the named direction with free sides, both by linear elasticity. Slopes are for the printed orientation under each equivalent plane or direction. The series takes at each sign the one that lowers the energy most, as if the defect could turn. Each charge is oriented and turned by itself, so the difference of two charges' printed slopes needn't be a level's. The values hold only for the printed form and its copies under the host's symmetry. Any form on an unlike site or along an unlike bond (basal instead of along c, or the reverse) wasn't strained, though it can lie close in energy and have slopes of the other sign.", "notes": ["By the search it can also take the charge -2, +2, +3 and +4, at which it wasn't strained."], "host_crystal": {"space_group": "P6_3mc", "a_b_c_Å": {"HSE06": [3.105, 3.105, 4.968], "DD-r²SCAN": [3.094, 3.094, 4.951], "r²SCAN": [3.107, 3.107, 4.979]}, "volume_per_atom_Å3": {"HSE06": 10.37, "DD-r²SCAN": 10.26, "r²SCAN": 10.41}, "bulk_modulus_GPa": {"HSE06": 212, "DD-r²SCAN": 220, "r²SCAN": 210}, "elastic_constants_in_HSE06_GPa": {"C11": 406, "C12": 140, "C13": 110, "C33": 381, "C44": 123, "C66": 133}, "band_gap_eV": {"HSE06": 5.62, "DD-r²SCAN": 6.79, "r²SCAN": 4.91}, "gap_under_pressure_meV_per_GPa": {"HSE06": 43.7, "DD-r²SCAN": 43.8, "r²SCAN": 42.1, "G₀W₀": 47.5}, "dipole_to_add_per_unit_charge_for_the_conduction_band_in_HSE06_eV": [12.2, 12.2, 4.4, 0.0, 0.0, 0.0]}, "states": [{"charge": 1, "net_spin_μB": 1, "structure_in_HSE06": {"point_group_within_0.04_Å": "1", "in_words": "One S has 4 Al at 2.21 to 2.27 Å, and lies on a site of N, which in the perfect crystal has 4 neighbours at a mean 1.89 Å. A site of N, which in the perfect crystal has 4 neighbours at a mean 1.89 Å, is empty, with 1 Al at 1.73 Å and 3 Al at 1.89 to 1.94 Å from its middle. The host's other largest moves are Al by 0.49 Å and Al by 0.38 Å. The largest moments, in μB, are 0.18 on Al, 0.13 on Al, 0.13 on Al and 0.12 on Al.", "nearest_atoms_Å": ["S 0.73 -1.30 -0.01", "Al -1.11 -0.22 0.74", "Al 0.85 2.20 0.53", "Al -0.67 1.32 -1.93", "Al -2.36 2.14 0.66", "Al 2.61 -0.36 0.69", "Al 0.81 -3.42 0.69", "Al 0.82 -1.38 -2.27"]}, "Bader_charges_and_volumes_in_HSE06": "S -1.73 e and 23.3 Å³; the perfect host's Al +2.48 e and 3.7 Å³; the perfect host's N -2.48 e and 17.0 Å³", "elastic_dipole_eV": {"HSE06": [15.1, 9.1, 21.7, -0.2, -3.1, 1.6], "DD-r²SCAN": [15.9, 9.6, 22.4, -0.2, -3.2, 1.6], "r²SCAN": [15.2, 9.3, 22.1, -0.2, -3.1, 1.5]}, "relaxation_volume_Å3": {"HSE06": 11.9, "DD-r²SCAN": 11.9, "r²SCAN": 12.2}, "relaxation_volume_with_the_Fermi_level_at_the_conduction_band_Å3": {"HSE06": 18.9, "DD-r²SCAN": 19.0, "r²SCAN": 18.9}, "slopes_of_the_formation_energy": {"meV_per_%_of_biaxial_strain": {"(0 0 1)": {"HSE06": -117, "DD-r²SCAN": -128, "r²SCAN": -123}}, "meV_per_%_of_strain_under_uniaxial_stress": {"[1 0 0]": {"HSE06": -80, "DD-r²SCAN": -86, "r²SCAN": -82}, "[1 1 0]": {"HSE06": -40, "DD-r²SCAN": -44, "r²SCAN": -42}, "[0 1 0]": {"HSE06": -4, "DD-r²SCAN": -7, "r²SCAN": -8}}}}, {"charge": 0, "net_spin_μB": 0, "structure_in_HSE06": {"point_group_within_0.1_Å": "1", "in_words": "One S has 4 Al at 2.21 to 2.31 Å, and lies 0.16 Å from a site of N, which in the perfect crystal has 4 neighbours at a mean 1.89 Å. A site of N, which in the perfect crystal has 4 neighbours at a mean 1.89 Å, is empty, with 4 Al at 1.74 to 1.93 Å from its middle. The host's other largest moves are Al by 0.57 Å and Al by 0.35 Å.", "nearest_atoms_Å": ["S 0.72 -1.29 0.00", "Al -1.16 -0.20 0.77", "Al 0.81 2.15 0.41", "Al -0.57 1.35 -1.86", "Al -2.35 2.05 0.70", "Al 2.61 -0.36 0.67", "Al 0.83 -3.42 0.68", "Al 0.84 -1.38 -2.25"]}, "elastic_dipole_eV": {"HSE06": [20.8, 12.7, 18.5, -1.3, -6.3, 2.0], "DD-r²SCAN": [21.7, 13.3, 19.3, -1.3, -6.7, 1.8], "r²SCAN": [20.5, 12.6, 18.7, -1.2, -6.3, 1.6]}, "relaxation_volume_Å3": {"HSE06": 13.2, "DD-r²SCAN": 13.2, "r²SCAN": 13.3}, "slopes_of_the_formation_energy": {"meV_per_%_of_biaxial_strain": {"(0 0 1)": {"HSE06": -228, "DD-r²SCAN": -240, "r²SCAN": -228}}, "meV_per_%_of_strain_under_uniaxial_stress": {"[1 0 0]": {"HSE06": -133, "DD-r²SCAN": -139, "r²SCAN": -132}, "[1 1 0]": {"HSE06": -77, "DD-r²SCAN": -79, "r²SCAN": -74}, "[0 1 0]": {"HSE06": -33, "DD-r²SCAN": -38, "r²SCAN": -38}}}}, {"charge": -1, "net_spin_μB": 1, "structure_in_HSE06": {"point_group_within_0.04_Å": "1", "in_words": "One S has 4 Al at 2.20 to 2.33 Å, and lies on a site of N, which in the perfect crystal has 4 neighbours at a mean 1.89 Å. A site of N, which in the perfect crystal has 4 neighbours at a mean 1.89 Å, is empty, with 1 Al at 1.49 Å and 3 Al at 1.78 to 1.95 Å from its middle. The host's other largest moves are Al by 0.60 Å and Al by 0.36 Å. The largest moments, in μB, are 0.18 on Al, 0.15 on Al and 0.12 on Al.", "nearest_atoms_Å": ["S 1.50 0.02 -0.01", "Al -0.55 0.93 0.63", "Al -1.44 -1.72 0.55", "Al -1.43 -0.04 -1.83", "Al -2.99 1.01 0.73", "Al 1.60 -2.07 0.68", "Al 3.36 0.99 0.68", "Al 1.60 -0.02 -2.25"]}, "Bader_charges_and_volumes_in_HSE06": "S -1.76 e and 23.0 Å³", "elastic_dipole_eV": {"HSE06": [20.4, 21.7, 15.7, 1.8, -4.6, -4.6], "DD-r²SCAN": [21.8, 22.3, 16.1, 1.7, -4.9, -4.9], "r²SCAN": [20.6, 21.3, 15.2, 1.7, -4.5, -4.7]}, "relaxation_volume_Å3": {"HSE06": 14.4, "DD-r²SCAN": 14.4, "r²SCAN": 14.3}, "relaxation_volume_with_the_Fermi_level_at_the_conduction_band_Å3": {"HSE06": 7.4, "DD-r²SCAN": 7.4, "r²SCAN": 7.6}, "slopes_of_the_formation_energy": {"meV_per_%_of_biaxial_strain": {"(0 0 1)": {"HSE06": -331, "DD-r²SCAN": -350, "r²SCAN": -335}}, "meV_per_%_of_strain_under_uniaxial_stress": {"[1 0 0]": {"HSE06": -109, "DD-r²SCAN": -121, "r²SCAN": -115}, "[1 1 0]": {"HSE06": -71, "DD-r²SCAN": -71, "r²SCAN": -70}, "[0 1 0]": {"HSE06": -173, "DD-r²SCAN": -181, "r²SCAN": -174}}}}], "levels": [{"transition": "(+1/0)", "above_the_valence_band_eV": {"HSE06": 4.04, "DD-r²SCAN": 4.74, "r²SCAN": 3.57}, "growth_of_its_distance_from_the_valence_band_meV_per_GPa": {"HSE06": 8, "DD-r²SCAN": 8, "r²SCAN": 7}, "growth_of_its_distance_from_the_conduction_band_meV_per_GPa": {"HSE06": 36, "DD-r²SCAN": 36, "r²SCAN": 35}}, {"transition": "(0/-1)", "above_the_valence_band_eV": {"HSE06": 4.92, "DD-r²SCAN": 5.43, "r²SCAN": 4.27}, "growth_of_its_distance_from_the_valence_band_meV_per_GPa": {"HSE06": 8, "DD-r²SCAN": 7, "r²SCAN": 7}, "growth_of_its_distance_from_the_conduction_band_meV_per_GPa": {"HSE06": 36, "DD-r²SCAN": 37, "r²SCAN": 35}}], "agreement_of_the_methods": "Each of the defect's volumes and slopes has 3 methods. Of the 20 that aren't close to zero, they agree on every sign, and their range is a median 5% of the largest size. They agree on the order of the charges' volumes.", "series_in_HSE06": {"hydrostatic_pressure": {"volume_change_%": [-1.5, 0.0, 1.5], "pressure_GPa": [3.27, 0.0, -3.08], "band_gap_eV": [5.761, 5.623, 5.485], "charge_+1": {"change_in_formation_energy_meV": [234, 0, -237], "the_same_at_the_conduction_band_meV": [372, 0, -374], "mean_distance_from_S_to_its_4_nearest_Al_Å": [2.233, 2.244, 2.255], "mean_distance_from_an_empty_site_of_N_to_its_neighbours_Å": [1.857, 1.876, 1.895]}, "charge_0": {"change_in_formation_energy_meV": [260, 0, -262], "mean_distance_from_S_to_its_4_nearest_Al_Å": [2.241, 2.253, 2.264], "mean_distance_from_an_empty_site_of_N_to_its_neighbours_Å": [1.816, 1.832, 1.848]}, "charge_-1": {"change_in_formation_energy_meV": [283, 0, -288], "mean_distance_from_S_to_its_4_nearest_Al_Å": [2.234, 2.246, 2.257], "mean_distance_from_an_empty_site_of_N_to_its_neighbours_Å": [1.749, 1.764, 1.779]}, "(+1/0)_above_the_valence_band_eV": [4.064, 4.038, 4.012], "(0/-1)_above_the_valence_band_eV": [4.947, 4.924, 4.899]}, "biaxial_strain_on_(0 0 1)": {"strain_%": [-2.0, -1.0, 0.0, 1.0, 2.0], "stress_GPa": [-10.51, -5.05, 0.0, 4.65, 8.92], "volume_change_per_unit_strain": 1.42, "band_gap_eV": [6.014, 5.84, 5.623, 5.405, 5.189], "rise_of_the_valence_top_beyond_its_mean_slope_meV": [28, -2, 0, -4, -15], "charge_+1": {"change_in_formation_energy_meV": [200, 100, 0, -134, -296], "the_same_at_the_conduction_band_meV": [591, 318, 0, -352, -730], "mean_distance_from_S_to_its_4_nearest_Al_Å": [2.22, 2.232, 2.244, 2.257, 2.269], "mean_distance_from_an_empty_site_of_N_to_its_neighbours_Å": [1.849, 1.863, 1.876, 1.89, 1.904]}, "charge_0": {"change_in_formation_energy_meV": [371, 208, 0, -244, -516], "mean_distance_from_S_to_its_4_nearest_Al_Å": [2.226, 2.239, 2.253, 2.266, 2.28], "mean_distance_from_an_empty_site_of_N_to_its_neighbours_Å": [1.805, 1.819, 1.832, 1.843, 1.853]}, "charge_-1": {"change_in_formation_energy_meV": [551, 315, 0, -343, -706], "mean_distance_from_S_to_its_4_nearest_Al_Å": [2.213, 2.23, 2.246, 2.261, 2.276], "mean_distance_from_an_empty_site_of_N_to_its_neighbours_Å": [1.739, 1.752, 1.764, 1.776, 1.788]}, "(+1/0)_above_the_valence_band_eV": [4.209, 4.146, 4.038, 3.927, 3.818], "(0/-1)_above_the_valence_band_eV": [5.104, 5.031, 4.924, 4.826, 4.734]}, "uniaxial_stress_along_[1 0 0]_unless_another_is_named": {"strain_%": [-1.0, 0.0, 1.0], "stress_GPa": [-3.53, 0.0, 3.35], "volume_change_per_unit_strain": 0.51, "band_gap_eV": [5.698, 5.623, 5.544], "charge_+1": {"direction": ["[0 1 0]", null, "[1 0 0]"], "change_in_formation_energy_meV": [0, 0, -87], "the_same_at_the_conduction_band_meV": [76, 0, -165], "mean_distance_from_S_to_its_4_nearest_Al_Å": [2.24, 2.244, 2.249], "mean_distance_from_an_empty_site_of_N_to_its_neighbours_Å": [1.874, 1.876, 1.882]}, "charge_0": {"direction": ["[0 1 0]", null, "[1 0 0]"], "change_in_formation_energy_meV": [28, 0, -140], "mean_distance_from_S_to_its_4_nearest_Al_Å": [2.247, 2.253, 2.258], "mean_distance_from_an_empty_site_of_N_to_its_neighbours_Å": [1.831, 1.832, 1.837]}, "charge_-1": {"direction": ["[1 1 0]", null, "[0 1 0]"], "change_in_formation_energy_meV": [60, 0, -176], "mean_distance_from_S_to_its_4_nearest_Al_Å": [2.241, 2.246, 2.251], "mean_distance_from_an_empty_site_of_N_to_its_neighbours_Å": [1.758, 1.764, 1.77]}, "(+1/0)_above_the_valence_band_eV": [4.065, 4.038, 3.985], "(0/-1)_above_the_valence_band_eV": [4.957, 4.924, 4.887]}}, "run_times": ["HSE06 relaxation and search for lower states of the perfect supercell, in the DFT code (300 atoms): 30 s on one H100.", "HSE06 relaxation and search for lower states, in the DFT code, 3 runs (299 atoms): 35 to 41 s each on one H100.", "HSE06 relaxations and searches for lower states under strain of the perfect supercell, in the DFT code, 5 runs (300 atoms): 50 to 97 s each on one H200.", "HSE06 relaxations and searches for lower states under strain, in the DFT code, 3 runs (299 atoms): 168 to 232 s each on one H100.", "DD-r²SCAN relaxation and search for lower states of the perfect supercell, in the DFT code (300 atoms): 43 s on one H200.", "DD-r²SCAN relaxation and search for lower states, in the DFT code, 3 runs (299 atoms): 43 to 76 s each on one H100.", "r²SCAN relaxation and search for lower states of the perfect supercell, in the DFT code (300 atoms): 66 s on 16 vCPUs (AMD EPYC).", "r²SCAN relaxation and search for lower states, in the DFT code, 3 runs (299 atoms): 235 to 505 s each on 16 vCPUs (AMD EPYC 9755)."]}